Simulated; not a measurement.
{"formula": "Cs3KPo2O6", "space_group": "P-3m1", "property": "effective masses", "method": {"name": "r²SCAN+rVV10 without spin–orbit coupling or phonons, as the bare bands' conductivity masses, averaged over each edge's carriers at 300 K", "program": "The DFT code and BoltzTraP2 26.3.1"}, "notes": ["A carrier's mass is the harmonic mean over directions.", "The distance to the next band is the least at one k-point, among the states within 0.1 eV of the edge.", "Spin–orbit coupling on its heavy atoms can change the masses markedly.", "The remaining notes are on the crystal's structure and ground state.", "Nearly all the compounds of Po from which the hull is built are copies of like elements' compounds, so a missing competing phase is likelier than usual."], "caution": "Some of these results are doubtful; see the notes after them.", "structure": {"cell": {"a": 6.632, "c": 7.8}, "sites": [["Cs", "1a", 0, 0, 0], ["Cs", "2d", "1/3", "2/3", 0.3683], ["K", "1b", 0, 0, 0.5], ["Po", "2d", "1/3", "2/3", 0.8376], ["O", "6i", 0.183, 0.817, 0.7178]], "relaxed_in": "r²SCAN+rVV10", "starting_structure": "a guess, made by putting other elements into another crystal's structure, with its cell estimated from like compounds, by learned potentials and a fit to DFT's volumes"}, "values": {"electron_mass_mₑ": 1.3, "electron_masses_by_direction_mₑ": {"in the ab plane": 1.0, "along c": 3.4}, "electron_density_of_states_mass_mₑ": 2.2, "effective_density_of_conduction_states_at_300_K_per_cm3": 8e+19, "conduction_bottom_at": "K", "distance_to_the_next_conduction_band_eV": 0.63, "hole_mass_mₑ": 6.8, "hole_masses_by_direction_mₑ": {"in the ab plane": 18, "along c": 3.0}, "hole_density_of_states_mass_mₑ": 9.5, "effective_density_of_valence_states_at_300_K_per_cm3": 7.4e+20, "valence_top_at": "A", "distance_to_the_next_valence_band_eV": 0.0}, "ground_state": {"method": "r²SCAN+rVV10", "program": "dft", "energy_above_hull_meV_per_atom": 22, "magnetic_order": "none"}, "notes_on_the_results": {"notes": ["With spin–orbit coupling the conduction bottom is at A, so the electrons' masses may differ from these.", "The remaining notes are on the crystal's structure and ground state.", "Spin–orbit coupling narrows the gap in r²SCAN+rVV10 little, if at all. In our tests on such compounds of Pb, Bi or Po, that gap was typically 20 to 30% narrower than HSE06's, which may itself be too wide."], "on_the_method": {"known_error": "We have no test on bands as narrow as its holes', whose masses depend strongly on the functional, and whose real carriers often hop as small polarons, while in our tests the electrons' masses of 12 semiconductors were 8% off HSE06's."}}, "run_times": {"this_property": ["r²SCAN+rVV10 single point with band energies (12 atoms, 36 k-points, bands at 31 k-points): 37 s on 4 vCPUs (Intel Xeon).", "r²SCAN+rVV10 single point with band energies, 4 runs (12 atoms, 36 k-points): from 13 s (bands at 77 k-points) to 54 s (bands at 320 k-points) on 16 vCPUs, summing to 1.7 min.", "BoltzTraP2, band interpolation and Boltzmann transport (12 atoms, 10 bands, 274 irreducible k-points): 6 s on 4 vCPUs (Intel Xeon).", "Together these used 30 vCPU-minutes."]}}